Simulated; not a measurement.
{"formula": "Ca6Ag3Si5", "space_group": "Cm", "property": "orbital make-up of the electronic states", "method": {"name": "r²SCAN, with Löwdin's projections of the states", "program": "our DFT code", "known_error": "In our tests on 61 crystals, our DFT code and VASP agreed within 0.05 eV on a centre and 1 point on a share nine times in ten, but another choice of orbitals often changes a share by 10 to 60% of itself, and typically moves a centre by 0.1 eV, or by 0.3 for an early metal's d and 0.7 for a metal's p."}, "notes": ["Our DFT code projects the states on free atoms' orbitals, made orthogonal by Löwdin's method, and our own script averages over energy, so counts and shares are approximate.", "A shell's centre is the mean energy of the middle 80% of its filled states, over all its element's atoms, and its marks are the means around their 10% and 90% points. Its count includes its share of the bonds, so a formally empty shell has one too.", "Energies are from the Fermi level, and states are counted down to −12 eV, or −17 for Si 3p. A shell may have gaps between its marks, so its centre is a mean and needn't be a level. Weight in a distant band can pull a mark far out, and the centre too.", "Densities of states are of both spins, and are converged to about 5%, except beside narrow peaks and in dips. Those at the Fermi level are averaged over about 0.1 eV, so beside a steep edge they take in its tail.", "The rest of the states lies in shells that aren't named, such as most elements' outer s, or in no orbital, as between the atoms. Most metals' empty p shells aren't projected on, so their neighbours' counts and shares take in part of that weight.", "The empty d shell of Ca is projected on for the shares, and not for the counts.", "The d shell of Ca is wide enough to take in part of the neighbours' states, so its weight at the Fermi level can be too high."], "values": {"filled_shells": {"Ag 4d": {"electrons_per_atom": 9.8, "centre_eV": -5.16, "lower_mark_eV": -5.8, "upper_mark_eV": -4.2}, "Si 3p": {"electrons_per_atom": 3.8, "centre_eV": -2.29, "lower_mark_eV": -5.5, "upper_mark_eV": -0.6}}, "states_at_the_fermi_level_per_eV_per_atom": 0.38, "mean_states_per_eV_per_atom_in_ranges_from_the_fermi_level": {"−1.5 to 0 eV": 0.47, "−0.3 to 0 eV": 0.34, "0 to 0.3 eV": 0.28, "0 to 1.5 eV": 0.4}, "shares_at_the_fermi_level_percent": {"Si 3p": 37, "Ca 3d": 37, "Ag 4d": 3, "the rest": 24}, "states_at_the_fermi_level_per_eV_per_atom_of_its_element": {"Ca 3d": 0.33, "Ag 4d": 0.055, "Si 3p": 0.39}}, "structure": {"cell": {"a": 10.781, "b": 4.512, "c": 14.146, "beta": 110.39}, "sites": [["Ca", "2a", 0, 0, 0], ["Ca", "2a", 0.0672, 0, 0.5429], ["Ca", "2a", 0.1394, 0, 0.3016], ["Ca", "2a", 0.209, 0, 0.8484], ["Ca", "2a", 0.3464, 0, 0.1495], ["Ca", "2a", 0.8632, 0, 0.6995], ["Ag", "2a", 0.3718, 0, 0.5327], ["Ag", "2a", 0.7165, 0, 0.4635], ["Ag", "2a", 0.8524, 0, 0.3117], ["Si", "2a", 0.4641, 0, 0.3799], ["Si", "2a", 0.5071, 0, 0.8506], ["Si", "2a", 0.5708, 0, 0.7028], ["Si", "2a", 0.6372, 0, 0.1469], ["Si", "2a", 0.704, 0, 0.9998]], "relaxed_in": "r²SCAN", "starting_structure": "a guess, made by putting other elements into another crystal's structure, and relaxing or resizing it with learned potentials"}, "ground_state": {"method": "r²SCAN", "program": "our DFT code", "energy_above_hull_meV_per_atom": 3, "magnetic_order": "none"}, "notes_on_the_results": {"notes": ["Within 1.5 eV of the Fermi level the density of states, per eV and atom and averaged over about 0.1 eV, is highest (0.63) at −0.80 eV. Within 1.5 eV of the Fermi level it is lowest (0.20) at +0.45 eV."]}, "run_times": {"this_property": ["Our DFT code, r²SCAN single point with density of states, 2 runs (14 atoms, 9×9×9 k-mesh, 16×16×16 k-mesh for the density of states): 8.9 to 10 min each on 16 vCPUs (AMD EPYC).", "Of these, the runs added for the analysis of the shells (methods run: r²SCAN) used 2.8 vCPU-hours.", "Of these, the runs added for the analysis of the Fermi level (methods run: r²SCAN) used 2.4 vCPU-hours.", "A calculation may also rest on runs that weren't added for it."]}}